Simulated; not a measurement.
{"formula": "Ba3Nb2S9", "space_group": "P2_1/c", "property": "effective masses", "method": {"name": "r²SCAN+rVV10 without spin–orbit coupling or phonons, as the bare bands' conductivity masses, averaged over each edge's carriers at 300 K", "program": "The DFT code and BoltzTraP2 26.3.1", "known_error": "In our tests against HSE06 with spin–orbit coupling, r²SCAN's mean masses were 8% off for the electrons of 12 semiconductors and 13% off for the holes of nine, which were mostly too light."}, "notes": ["A carrier's mass is the harmonic mean over directions.", "The distance to the next band is the least at one k-point, among the states within 0.1 eV of the edge.", "The remaining notes are on the crystal's structure and ground state.", "The gap in r²SCAN+rVV10 is typically 20 to 30% too narrow, by our tests."], "structure": {"cell": {"a": 7.088, "b": 11.865, "c": 16.986, "beta": 97.5}, "sites": [["Ba", "4e", 0.2399, 0.0638, 0.4186], ["Ba", "4e", 0.2371, 0.7466, 0.7454], ["Ba", "4e", 0.2391, 0.0903, 0.0878], ["Nb", "4e", 0.2159, 0.0575, 0.8537], ["Nb", "4e", 0.2734, 0.0744, 0.654], ["S", "4e", 0.0073, 0.021, 0.2447], ["S", "4e", -0.0064, 0.6569, 0.5795], ["S", "4e", 0.0079, 0.1886, 0.6172], ["S", "4e", 0.204, 0.5807, 0.0761], ["S", "4e", 0.2744, 0.2347, 0.7695], ["S", "4e", 0.3152, 0.5788, 0.4419], ["S", "4e", 0.461, 0.2105, 0.8761], ["S", "4e", 0.4791, 0.5126, 0.2608], ["S", "4e", 0.4902, 0.1625, 0.586]], "relaxed_in": "r²SCAN+rVV10", "starting_structure": "a guess, made by putting other elements into another crystal's structure, and relaxing or resizing it with learned potentials"}, "values": {"electron_mass_mₑ": 1.7, "electron_masses_by_direction_mₑ": {"at 21° from [10−1]": 1.2, "along b": 1.3, "at 24° from [101]": 5.4}, "electron_density_of_states_mass_mₑ": 2.2, "effective_density_of_conduction_states_at_300_K_per_cm3": 8.4e+19, "conduction_bottom_at": "Γ", "distance_to_the_next_conduction_band_eV": 0.0, "hole_mass_mₑ": 2.2, "hole_masses_by_direction_mₑ": {"along a": 1.2, "normal to the ab plane": 2.7, "along b": 5.7}, "hole_density_of_states_mass_mₑ": 3.0, "effective_density_of_valence_states_at_300_K_per_cm3": 1.3e+20, "valence_top_at": "Γ", "distance_to_the_next_valence_band_eV": 0.0}, "ground_state": {"method": "r²SCAN+rVV10", "program": "dft", "energy_above_hull_meV_per_atom": 0, "magnetic_order": "none"}, "notes_on_the_results": {"notes": ["Two bands meet at the valence top, to within 5 meV."]}, "run_times": {"this_property": ["r²SCAN+rVV10 single point with band energies, 7 runs (56 atoms, 8 k-points): from 16 s (bands at 1 k-point) to 6.0 min (bands at 320 k-points) on 16 vCPUs (AMD EPYC), summing to 21 min.", "BoltzTraP2, band interpolation and Boltzmann transport (56 atoms, 26 bands, 477 irreducible k-points): 12 s on 4 vCPUs (AMD EPYC).", "Together these used 5.5 vCPU-hours."]}}